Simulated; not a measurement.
{"capacitor": "A film of wurtzite Al₀.₆₇Sc₀.₃₃N (0001), 8 cation planes thick, at the polar bulk's lattice, between N-ended WN(0001) electrodes", "model": "It's a periodic stack at 0 K, which starts as one domain with abrupt, coherent interfaces, though the search may move their outermost anions. One slab of the electrode joins the film's top to the next image's bottom, which shorts the capacitor. The cell's area is 27.6 Å², each plane has 3 of the film's cations, and the electrodes are strained onto it. The alloy is one ordered arrangement, with the same composition in every layer, and its rarer cations in zigzag chains of neighbours across the film, so its gap can differ from a random alloy's. Unless a change is named, the film starts stoichiometric, in whole bilayers. Polarisation is counted from the flat, layered form's, so it points to the metal-polar face.", "method": "Plane-wave PAW DFT in VASP 6.6.1 at 520 eV, with 6 irreducible k-points, Gaussian smearing of 0.15 eV and no spin. For each face the learned potential PET-MAD proposed structures, from a basin-hopping search of the registry and the outermost atoms' places, at one orientation of the electrode. Where it found several low ones, they were ranked by three DFT steps each, in a film of 6 cation planes whose middle was held as in the bulk. The whole stack's atoms and its third cell vector were then relaxed in r²SCAN+rVV10, with PET-MAD proposing the steps. Every other method is a single point on that structure. A barrier is the distance from the Fermi level to the film's band edge, extrapolated to its outermost cations along the straight line of the electrostatic potential at its middle's atoms, whose slope is the field. In a polar (001) fluorite that line is fitted with a tail from each face, which falls to 31% a plane, so its field is the one that the middle would have without the faces' distortions. r²SCAN+rVV10's edges are those of a crystal that repeats the film's middle, on a Γ-centred mesh and without spin–orbit coupling. Each other method's edges are those, moved by its difference from r²SCAN+rVV10 in the bulk. r²SCAN+rVV10, PBEsol, LDA and RPBE, whose gaps are too small, are each self-consistent in the whole stack, as is TASK, whose gap is wider. The values with HSE06's edges keep r²SCAN+rVV10's potential and Fermi level in the stack. Here HSE06 is also self-consistent in the whole stack, electrode included, on a coarser mesh of 2 irreducible k-points. Its difference from r²SCAN+rVV10 on that mesh is added to r²SCAN+rVV10's values on the usual one. A hybrid isn't reliable in metals, so neither HSE06 value is a reference for the other. As a second code, Quantum ESPRESSO 7.5 repeats PBEsol on the same structure and k-points, with PseudoDojo's norm-conserving pseudopotentials at 84 Ry.", "known_errors": "These ideal interfaces miss our marks against measured ones, which are rough, oxidised and full of defects. Our 52 barriers with HSE06's edges are a mean of 0.6 eV (28%) off, counting three that we couldn't calculate as wholly wrong, and their changes between electrodes 0.47 eV (94%), with 71% of signs right. In GaN the Fermi level always came out too near the valence band, by up to 1.2 eV. In our own tests, HSE06 in the whole stack differed from its edges alone by a mean of 0.15 eV, and by up to 0.7 (25%). An electrode twice as thick moved two stacks' barriers by up to 0.07 eV (3%), and Quantum ESPRESSO matched VASP's PBEsol barriers to a mean of 0.01 eV (under 1%). Faces of nearly the same energy can have very different barriers, and the search can miss a lower one. Between HfO₂, Hf₀.₅Zr₀.₅O₂ and ZrO₂ on one electrode, beyond the usual shift between those films, 30% of the barriers differed by over 0.25 eV (14% of their mean), and the worst by 2.5 eV, which can reverse the change on switching. So such a difference may come from the face that was found, and not from the film or electrode.", "numerical_checks": "The relaxation took 7 DFT points, and left a largest force of 0.024 eV/Å. A single point with spin ended with no moment over 0.05 µB. A finer k-mesh moves PBEsol's barriers by up to 0.011 eV (0.4% of its gap), and the voltage across the film from 0.361 to 0.357 V (by 1%).", "doubts": ["Some of these results are doubtful; see the notes after them."], "the_film's_bulk": {"lattice": "stress-free", "atoms_in_its_cell": 12, "that_cell's_r²SCAN+rVV10_edges_A": [5.636, 5.657, 4.96], "angles_deg": [90.0, 90.0, 119.9], "gaps_eV": {"r²SCAN+rVV10": 3.28, "PBEsol": 2.8, "LDA": 2.75, "RPBE": 2.94, "TASK": 3.93, "HSE06": 4.2}, "the_polar_phase's_r²SCAN+rVV10_polarisation_across_the_film_uC_per_cm2": 106.3, "its_PBEsol_optical_permittivity": 5.7}, "the_electrodes": {"crystal": "NiAs-type WN", "face": "N-ended WN(0001)", "r²SCAN+rVV10_bulk_a_b_c_A": [2.826, 2.826, 5.783], "principal_strains_to_fit_the_film_percent": [0.2, -0.3], "atomic_planes": 7, "atoms_in_its_first_plane": {"N": 4}}, "outcome_polarised_upwards": "It stays polar, with 102% of the bulk's polarisation across its middle.", "barriers_at_the_bottom_and_top_eV": {"HSE06's edges on r²SCAN+rVV10's line-up": {"for_electrons": [3.03, 3.42], "for_holes": [1.22, 0.84]}, "r²SCAN+rVV10": {"for_electrons": [2.69, 3.08], "for_holes": [0.65, 0.26]}, "PBEsol": {"for_electrons": [2.25, 2.61], "for_holes": [0.6, 0.24]}, "LDA": {"for_electrons": [2.22, 2.57], "for_holes": [0.59, 0.23]}, "RPBE": {"for_electrons": [2.39, 2.74], "for_holes": [0.61, 0.26]}, "TASK": {"for_electrons": [3.26, 3.72], "for_holes": [0.72, 0.26]}, "HSE06 in the whole stack": {"for_electrons": [3.52, 3.83], "for_holes": [0.74, 0.43]}, "PBEsol in Quantum ESPRESSO": {"for_electrons": [2.26, 2.63], "for_holes": [0.6, 0.23]}}, "upward_field_in_the_film_MV_per_cm": {"r²SCAN+rVV10": 2.2, "PBEsol": 2.1, "LDA": 2.0, "RPBE": 2.0, "TASK": 2.6, "HSE06 in the whole stack": 1.8, "PBEsol in Quantum ESPRESSO": 2.1}, "barriers_on_the_coarser_mesh_eV": {"r²SCAN+rVV10": {"for_electrons": [2.67, 3.02], "for_holes": [0.67, 0.33]}, "HSE06": {"for_electrons": [3.49, 3.76], "for_holes": [0.76, 0.49]}}, "notes_on_the_results": {"doubts": ["In this stack, the bottom electrode's plane 1, counted from the film, slid over the next by 1.6 Å, out of its crystal's stacking.", "In this stack, the top electrode's plane 1, counted from the film, slid over the next by 1.6 Å, out of its crystal's stacking.", "In this stack, in r²SCAN+rVV10 a band edge at a face is within 0.3 eV of the Fermi level or past it, so carriers may spill into the film and screen it more than they would with the true gap."]}, "run_times": ["search for an interface's structure with the learned potential PET-MAD, 2 runs (52 atoms): 223 to 292 s each on 32 vCPUs (AMD EPYC).", "first relaxation of a capacitor with the learned potential PET-MAD, 6 runs (64 to 76 atoms): 16 to 34 s each on 8 vCPUs (AMD EPYC).", "PBEsol single points of a capacitor, and of a crystal that repeats its film's middle, in Quantum ESPRESSO (76 atoms): 1,620 s on 32 vCPUs (AMD EPYC)."]}